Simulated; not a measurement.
{"formula": "Mo2N3", "space_group": "Cm", "property": "Bader charges", "method": {"name": "r²SCAN, with Bader's analysis of the density", "program": "our DFT code", "known_error": "In our tests on over 100 crystals, our DFT code's and VASP's mean charges of an element differed by 0.01 e in the median, and by about 0.3 e at most, in perchlorates, where our DFT code's match a calculation with all the electrons."}, "notes": ["Sites are numbered by element in the order of the structure's list, and are given only where an element's atoms differ by 0.05 e or more.", "A Bader charge is not an oxidation state: in a salt it's usually smaller, and in an alloy it also counts how the atoms share the space.", "Our own script averages the atoms' charges, and gives any maximum of the density on a bond between two like atoms of a non-metal or metalloid to those atoms.", "Electrons between the atoms, as in an electride, count as an atom's unless the density has a maximum there."], "caution": "The crystal's structure or ground state is in some doubt; see the notes after the results.", "values": {"mean_charges_e": {"Mo": 1.88, "N": -1.25}, "charges_of_unlike_sites_e": {"Mo1": 1.72, "Mo2": 2.3, "Mo3": 1.75}, "mean_basin_volumes_Å3": {"Mo": 10.2, "N": 11.2}}, "structure": {"cell": {"a": 4.99, "b": 8.587, "c": 5.315, "beta": 108.44}, "sites": [["Mo", "2a", 0, 0, 0], ["Mo", "2a", 0.1849, 0, 0.5384], ["Mo", "4b", 0.0131, 0.3317, 0.0215], ["N", "2a", 0.5833, 0, 0.7653], ["N", "2a", 0.7721, 0, 0.2652], ["N", "4b", 0.0977, 0.1664, 0.7628], ["N", "4b", 0.2533, 0.1587, 0.263]], "relaxed_in": "r²SCAN", "starting_structure": "a guess, made by putting other elements into another crystal's structure, and relaxing or resizing it with learned potentials"}, "ground_state": {"method": "r²SCAN", "program": "our DFT code", "energy_above_hull_meV_per_atom": 24, "magnetic_order": "none"}, "notes_on_the_results": {"notes": ["The remaining notes are on the crystal's structure and ground state.", "The ground state's bands, in r²SCAN, touch or overlap only slightly, and that functional can close a real gap."]}, "run_times": {"this_property": ["Our DFT code, r²SCAN single point with Bader charges (10 atoms, 768 k-points): 16 s on 16 vCPUs (AMD EPYC)."]}}